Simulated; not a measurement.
{"series": "Diffusion of Cr along the (10-12)[1-210] symmetric tilt boundary of metals", "what_changes": "the host", "about": "These values are gathered from the members' own records, and the series may have further members that aren't given here. A pair of members is compared in the methods that have both. The methods disagree on it if two put it in opposite orders, each by more than any stated margin, and it's otherwise too close to tell if one is within that margin. Signs are counted likewise. A percentage is null where the mean size is within the margin. Agreement between methods doesn't show that they're right.", "quantities": [{"quantity": "activation energy in the easiest direction, in eV", "methods_and_checks": [{"for": ["Co (hcp)"], "about": "Each activation energy counts from the lowest state in its own cell, so a boundary that binds the mover can have a higher one than the crystal and still carry more. H, B, C, N and O were made to travel only as interstitials. This sort missed its lab check, of activation energies in metals. Differences between guests in one metal were off by 0.41 eV, or 148% of their measured size. Differences between metals' self-diffusion were off by 0.50 eV, or 54% of their measured size. Most guests' measurements are of the triple product, which includes segregation, and were compared with the route's top over the guest in the perfect crystal. The median of three of our higher-energy boundaries stood for a polycrystal. Each was taken in its easiest direction, though a real polycrystal needs the harder ones too."}, {"for": ["Ru (hcp)"], "about": "r²SCAN forms and saddles in the DFT code, from a learned potential's search, with the other methods as single points on those structures, scaled to their own lattices. They're at 0 K, with one defect in a small periodic cell. Each activation energy counts from the lowest state in its own cell, so a boundary that binds the mover can have a higher one than the crystal and still carry more. H, B, C, N and O were made to travel only as interstitials. This sort missed its lab check, of activation energies in metals. Differences between guests in one metal were off by 0.41 eV, or 148% of their measured size. Differences between metals' self-diffusion were off by 0.50 eV, or 54% of their measured size. Most guests' measurements are of the triple product, which includes segregation, and were compared with the route's top over the guest in the perfect crystal. The median of three of our higher-energy boundaries stood for a polycrystal. Each was taken in its easiest direction, though a real polycrystal needs the harder ones too."}], "members": [{"member": "Co (hcp)"}, {"member": "Ru (hcp)", "r²SCAN": 3.66, "PBEsol": 3.9, "RPBE": 3.5}]}, {"quantity": "segregation energy of the lowest state, in eV (negative where it's bound)", "methods_and_checks": [{"for": ["Co (hcp)"], "about": "Each activation energy counts from the lowest state in its own cell, so a boundary that binds the mover can have a higher one than the crystal and still carry more. H, B, C, N and O were made to travel only as interstitials. This sort missed its lab check, of activation energies in metals. Differences between guests in one metal were off by 0.41 eV, or 148% of their measured size. Differences between metals' self-diffusion were off by 0.50 eV, or 54% of their measured size. Most guests' measurements are of the triple product, which includes segregation, and were compared with the route's top over the guest in the perfect crystal. The median of three of our higher-energy boundaries stood for a polycrystal. Each was taken in its easiest direction, though a real polycrystal needs the harder ones too."}, {"for": ["Ru (hcp)"], "about": "r²SCAN forms and saddles in the DFT code, from a learned potential's search, with the other methods as single points on those structures, scaled to their own lattices. They're at 0 K, with one defect in a small periodic cell. Each activation energy counts from the lowest state in its own cell, so a boundary that binds the mover can have a higher one than the crystal and still carry more. H, B, C, N and O were made to travel only as interstitials. This sort missed its lab check, of activation energies in metals. Differences between guests in one metal were off by 0.41 eV, or 148% of their measured size. Differences between metals' self-diffusion were off by 0.50 eV, or 54% of their measured size. Most guests' measurements are of the triple product, which includes segregation, and were compared with the route's top over the guest in the perfect crystal. The median of three of our higher-energy boundaries stood for a polycrystal. Each was taken in its easiest direction, though a real polycrystal needs the harder ones too."}], "members": [{"member": "Co (hcp)"}, {"member": "Ru (hcp)", "r²SCAN": -0.41, "PBEsol": -0.52, "RPBE": -0.45}]}, {"quantity": "activation energy in the easiest direction less the perfect crystal's, in eV", "methods_and_checks": [{"for": ["Co (hcp)"], "about": "Each activation energy counts from the lowest state in its own cell, so a boundary that binds the mover can have a higher one than the crystal and still carry more. H, B, C, N and O were made to travel only as interstitials. This sort missed its lab check, of activation energies in metals. Differences between guests in one metal were off by 0.41 eV, or 148% of their measured size. Differences between metals' self-diffusion were off by 0.50 eV, or 54% of their measured size. Most guests' measurements are of the triple product, which includes segregation, and were compared with the route's top over the guest in the perfect crystal. The median of three of our higher-energy boundaries stood for a polycrystal. Each was taken in its easiest direction, though a real polycrystal needs the harder ones too."}, {"for": ["Ru (hcp)"], "about": "r²SCAN forms and saddles in the DFT code, from a learned potential's search, with the other methods as single points on those structures, scaled to their own lattices. They're at 0 K, with one defect in a small periodic cell. Each activation energy counts from the lowest state in its own cell, so a boundary that binds the mover can have a higher one than the crystal and still carry more. H, B, C, N and O were made to travel only as interstitials. This sort missed its lab check, of activation energies in metals. Differences between guests in one metal were off by 0.41 eV, or 148% of their measured size. Differences between metals' self-diffusion were off by 0.50 eV, or 54% of their measured size. Most guests' measurements are of the triple product, which includes segregation, and were compared with the route's top over the guest in the perfect crystal. The median of three of our higher-energy boundaries stood for a polycrystal. Each was taken in its easiest direction, though a real polycrystal needs the harder ones too."}], "members": [{"member": "Co (hcp)"}, {"member": "Ru (hcp)", "r²SCAN": -1.31, "PBEsol": -1.3, "RPBE": -1.09}]}, {"quantity": "activation energy of that mover's dilute flux in the easiest direction less the perfect crystal's, in eV (with the segregation energy counted)", "methods_and_checks": [{"for": ["Co (hcp)"], "about": "Each activation energy counts from the lowest state in its own cell, so a boundary that binds the mover can have a higher one than the crystal and still carry more. H, B, C, N and O were made to travel only as interstitials. This sort missed its lab check, of activation energies in metals. Differences between guests in one metal were off by 0.41 eV, or 148% of their measured size. Differences between metals' self-diffusion were off by 0.50 eV, or 54% of their measured size. Most guests' measurements are of the triple product, which includes segregation, and were compared with the route's top over the guest in the perfect crystal. The median of three of our higher-energy boundaries stood for a polycrystal. Each was taken in its easiest direction, though a real polycrystal needs the harder ones too."}, {"for": ["Ru (hcp)"], "about": "r²SCAN forms and saddles in the DFT code, from a learned potential's search, with the other methods as single points on those structures, scaled to their own lattices. They're at 0 K, with one defect in a small periodic cell. Each activation energy counts from the lowest state in its own cell, so a boundary that binds the mover can have a higher one than the crystal and still carry more. H, B, C, N and O were made to travel only as interstitials. This sort missed its lab check, of activation energies in metals. Differences between guests in one metal were off by 0.41 eV, or 148% of their measured size. Differences between metals' self-diffusion were off by 0.50 eV, or 54% of their measured size. Most guests' measurements are of the triple product, which includes segregation, and were compared with the route's top over the guest in the perfect crystal. The median of three of our higher-energy boundaries stood for a polycrystal. Each was taken in its easiest direction, though a real polycrystal needs the harder ones too."}], "members": [{"member": "Co (hcp)"}, {"member": "Ru (hcp)", "r²SCAN": -1.72, "PBEsol": -1.82, "RPBE": -1.54}]}]}